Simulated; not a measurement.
{"property": "segregation of a dopant, solute or vacancy to a planar fault", "host": "Rh", "host_structure": "fcc", "fault": "coherent twin boundary on (1 1 1)", "guest": "interstitial O", "series": ["Interstitials at the coherent twin boundary on (1 1 1) in fcc Rh"], "definition": "A segregation energy is that of the cell with the guest at a site, less that with it at the reference, 6.0 Å from the fault's middle. A negative one means that the fault binds the guest.", "method": "r²SCAN, with plane waves and PAW, in a fixed periodic cell of 192 sites, in which the faults lie 18 Å apart and the guest 9.3 Å from its images. The learned potential PET-MAD, which knows no charge, relaxed 11 starts, in the empty spheres near the fault and far from it. r²SCAN relaxed every atom from 6 starts, among them the potential's lowest forms, keeping each start's symmetry. The plane waves faded out smoothly about a cutoff of 540 eV, with Gaussian smearing of 0.2 eV, and energies are taken to zero width. It was relaxed on 4×4×1 k-points, and its energy is on 7×7×2. The DFT code's search for lower electronic states ran on each final structure, on the coarser mesh, and included magnetic ones. PBEsol and RPBE repeated the main sites as single points on r²SCAN's structures, at 510 and 510 eV. The structures were scaled by 0.995 for PBEsol and 1.014 for RPBE, which brings the pure host to that functional's own volume. There is no spin–orbit coupling, and no vibration or temperature. Neighbours are listed out to 3.28 Å, or to 1.22 times the nearest one's distance if that is more.", "known_errors": "These segregation energies haven't been checked against measurements. Wider or longer cells, or denser k-meshes, moved the energies of ten substitutional solutes in nonmagnetic elemental metals by 0.005 eV (5%) on average, and at most by 0.02. Larger cells weren't tried in compounds. A search with three times the starts and no symmetry changed one of 13 cases drawn at random, none of them an interstitial, by over 0.01 eV. That was Ni in TiN, by 0.06, which can leave its site in several directions. A metal's expansion is an estimate, corrected by the finer mesh's stress and a guessed stiffness, and can differ by 0.05 Å from its relaxed structure's.", "segregation_energy_on_the_lowest_site_found_in_the_fault's_own_layers_eV": {"r2SCAN": -0.001, "PBEsol": 0.009, "RPBE": 0.007}, "agreement": "Every method is within 0.01 of zero.", "sites": [{"height_ang": 0.58, "segregation_energy_eV": {"r2SCAN": 0.381}, "r2SCAN": {"neighbours_ang": "4 Rh at 1.909, 1 Rh at 2.843, 9 Rh at 3.153", "bader_charge_e": -0.87, "segregation_on_the_coarser_mesh_eV": 0.397}}, {"height_ang": -1.63, "segregation_energy_eV": {"r2SCAN": -0.001, "PBEsol": 0.009, "RPBE": 0.007}, "r2SCAN": {"neighbours_ang": "3 Rh at 1.912, 1 Rh at 1.919, 9 Rh at 3.154, 3 Rh at 3.194", "bader_charge_e": -0.87, "segregation_on_the_coarser_mesh_eV": -0.002}}, {"height_ang": -2.77, "segregation_energy_eV": {"r2SCAN": 0.038}, "r2SCAN": {"neighbours_ang": "1 Rh at 1.908, 3 Rh at 1.913, 9 Rh at 3.154, 3 Rh at 3.205", "bader_charge_e": -0.87, "segregation_on_the_coarser_mesh_eV": 0.037}}, {"height_ang": -3.8, "segregation_energy_eV": {"r2SCAN": 0.021}, "r2SCAN": {"neighbours_ang": "1 Rh at 1.907, 3 Rh at 1.915, 6 Rh at 3.143, 3 Rh at 3.159, 3 Rh at 3.216", "bader_charge_e": -0.87, "segregation_on_the_coarser_mesh_eV": 0.026}}, {"height_ang": -6.02, "role": "the reference", "stands_at_eV": 0.0, "r2SCAN": {"neighbours_ang": "4 Rh at 1.912, 3 Rh at 3.153, 6 Rh at 3.160, 3 Rh at 3.195", "bader_charge_e": -0.87}}, {"height_ang": -7.68, "segregation_energy_eV": {"r2SCAN": 1.018}, "r2SCAN": {"neighbours_ang": "3 Rh at 2.052, 3 Rh at 2.057", "bader_charge_e": -0.92, "segregation_on_the_coarser_mesh_eV": 1.041}}], "relaxation_volume_at_the_reference_from_the_cell's_pressure_r2SCAN_ang3": 11.8, "clean_fault_r2SCAN": {"energy_mJ_per_m2": 118, "expansion_along_the_normal_ang": 0.0, "volume_for_each_site_ang3": 13.73}, "perfect_crystal_r2SCAN": {"space_group": "Fm-3m (225)", "unstrained_cell_to_which_the_indices_refer": {"a_ang": 3.801, "b_ang": 3.801, "c_ang": 3.801, "alpha": 90.0, "beta": 90.0, "gamma": 90.0}, "bulk_modulus_at_fixed_shape_and_sites_GPa": 281}, "structures_r2SCAN": {"about": "The atoms are those nearest the guest, in Å from it, with z along the fault's normal.", "cell_ang": [[8.063, -4.655, 0.0], [0.0, 9.311, 0.0], [0.0, 0.0, 35.118]], "at_a_height_of_-1.63_ang": ["O 0.000 0.000 0.000", "Rh -1.554 -0.897 -0.663", "Rh 0.000 1.794 -0.663", "Rh 1.554 -0.897 -0.663", "Rh 0.000 0.000 1.919", "Rh 2.684 1.550 -0.576", "Rh 0.000 -3.099 -0.576", "Rh -2.684 1.550 -0.576", "Rh 1.343 2.331 1.648", "Rh 2.690 -0.002 1.648", "Rh -1.347 -2.328 1.648", "Rh 1.347 -2.328 1.648", "Rh -2.690 -0.002 1.648", "Rh -1.343 2.331 1.648", "Rh 1.344 0.776 -2.792", "Rh 0.000 -1.552 -2.792", "Rh -1.344 0.776 -2.792", "Rh -1.357 3.928 -0.583", "Rh 2.723 -3.139 -0.583", "Rh -1.373 -0.792 3.908", "Rh 0.000 1.585 3.908", "Rh 1.373 -0.792 3.908", "Rh -2.723 -1.572 -2.821", "Rh 2.723 -1.572 -2.821", "Rh 0.000 3.144 -2.821", "Rh 4.025 2.324 1.640", "Rh 0.000 -4.648 1.640", "Rh -4.025 2.324 1.640", "Rh 2.686 1.551 3.850", "Rh 0.000 -3.101 3.850"], "at_the_reference": ["O 0.000 0.000 0.000", "Rh -1.554 -0.897 -0.660", "Rh 0.000 1.795 -0.660", "Rh 1.554 -0.897 -0.660", "Rh 0.000 0.000 1.913", "Rh 2.686 1.551 -0.568", "Rh 0.000 -3.102 -0.568", "Rh -2.686 1.551 -0.568", "Rh 1.349 2.334 1.650", "Rh 2.695 0.001 1.650", "Rh -1.347 -2.335 1.650", "Rh 1.347 -2.335 1.650", "Rh -2.695 0.001 1.650", "Rh -1.349 2.334 1.650", "Rh -1.344 0.776 -2.793", "Rh 0.000 -1.551 -2.793", "Rh 1.344 0.776 -2.793", "Rh -1.358 3.926 -0.574", "Rh 2.721 -3.139 -0.574", "Rh -1.371 0.792 3.898", "Rh 0.000 -1.583 3.898", "Rh 1.371 0.792 3.898", "Rh -2.721 -1.571 -2.822", "Rh 2.721 -1.571 -2.822", "Rh 0.000 3.142 -2.822", "Rh -2.688 -1.552 3.834", "Rh 4.029 2.326 1.641", "Rh 2.688 -1.552 3.834", "Rh 0.000 -4.652 1.641", "Rh 0.000 3.104 3.834"]}, "run_times": ["r²SCAN relaxation of the perfect crystal, in the DFT code (1 atoms): 13 s on 8 vCPUs (AMD EPYC).", "r²SCAN relaxation of a fault, with single points of it and of the perfect crystal, in the DFT code (16 atoms): 461 s on 16 vCPUs (AMD EPYC).", "a search of a guest's sites and forms on the learned potential PET-MAD (192 atoms): 42 s on 16 vCPUs (AMD EPYC).", "r²SCAN runs of the wide cell without a guest, in the DFT code, 2 runs (192 atoms): 261 to 958 s each on 16 vCPUs (AMD EPYC).", "r²SCAN relaxation and single point of a guest at one site, in the DFT code, 6 runs (193 atoms): 2,665 to 7,961 s each on 32 vCPUs (AMD EPYC, Intel Xeon).", "PBEsol search for the perfect crystal's volume, in the DFT code (1 atoms): 7 s on 8 vCPUs (AMD EPYC).", "PBEsol single points on r²SCAN's structures, in the DFT code, 2 runs (193 atoms): 1,006 to 2,798 s each on 32 vCPUs (AMD EPYC, AMD EPYC 9755).", "RPBE search for the perfect crystal's volume, in the DFT code (1 atoms): 8 s on 8 vCPUs (AMD EPYC).", "RPBE single points on r²SCAN's structures, in the DFT code, 2 runs (193 atoms): 1,347 to 2,992 s each on 32 vCPUs (AMD EPYC, AMD EPYC 9755)."]}